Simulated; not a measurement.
{"material": "R-3m Sb₂Te₃(0001) on R-3m Bi₂Te₂Se(0001)", "family": "junctions of semiconductors and insulators", "design": {"substrate": "Bi2Te2Se", "film": "Sb2Te3", "fit": 1}, "method": "One abrupt interface between two stoichiometric slabs in vacuum, at 0 K, with the film strained to the substrate. Indices are on the axes of each space group's standard setting. Each crystal was relaxed beforehand in r²SCAN+rVV10 in VASP. The learned potential PET-MAD ranked its faces and endings, and with D3 chose the arrangement, and but for magnetic metals and some other magnets set the film's thinning and inner displacements and each slab's far face, which DFT holds as they are. r²SCAN+rVV10 in our DFT code (PAW, 480 eV, dipole correction) relaxed up to 6 Å on each side of the interface, and the same atoms of each slab alone, for up to three pairs of endings. The values are those of the pair with the highest work of separation less the cost of its two cuts, which is the potential's less what the bare slabs gain in DFT. Band edges are those of the unstrained bulk crystals in HSE06, plus any spin–orbit shift, lined up by the atoms' potentials in each slab's middle, and followed to the interface along any field there. The spin–orbit shifts of Bi₂Te₂Se and Sb₂Te₃ are HSE06's own, on that build. They're how far the whole zone's edges move, against the mean potential, when the coupling is turned on.", "check_against_measurements": {"summary": "The valence offsets were compared with published measurements on 103 pairs, whatever face was measured, and the conduction offsets on 40, many of them derived from measured gaps. They were 0.91 and 0.93 eV off (root mean square). Half of the valence offsets were within 0.38 eV, but 19 missed by over 1 eV, and the worst by 3.9 eV. Sorted afterwards, those with a face that is said to be made neutral by a partly filled plane, or with a warning of a field, did no better than predicting no change, and those with a gap of over 6 eV were about 1.2 eV off. The work and the dipole are unchecked. About a fifth of the library was added after this comparison: most of its magnets, ordered alloys and semimetals, every crystal of over 24 atoms, and those with Pr, Nd or a noble gas.", "properties": {"valence offset": {"bar": "missed, with a mean error in a change of 0.92 eV, against a bar of 0.35 and 1.76 for predicting no change", "least_change_taken_as_resolved": "0.95 eV"}, "conduction offset": {"bar": "missed, with a mean error in a change of 0.70 eV, against a bar of 0.35 and 1.42 for predicting no change", "least_change_taken_as_resolved": "0.95 eV"}}}, "known_limit": "Our DFT code often warns that a k-mesh, which is shifted off Γ, lacks the crystal's symmetry. For 107 bulk crystals with that warning, the HSE06 gaps were within 0.1 eV of VASP's. Its effect on the slabs is untested.", "warnings": ["Nothing tests how far the two crystals would react in time, or whether this interface could be grown. Other faces, endings or oxygen contents can give very different values."], "caution": "Some of these results are doubtful; see the notes after them.", "substrate": {"formula": "Bi2Te2Se", "space_group": "R-3m", "lattice_lengths_A": [4.306, 4.306, 30.945], "face": "(0001)", "cells_in_the_ending": 1, "outer_planes_before_relaxing": "Te, Bi at 1.8 Å", "on_the_relaxed_bare_face": "each element's outermost atom lies at a depth of 0.0 Å for Te, 1.8 Å for Bi and 3.6 Å for Se", "hse06_gap_eV": 0.24, "r2scan_rvv10_gap_without_spin_orbit_coupling_eV": 0.54, "spin_orbit_coupling_included": true, "bare_ionisation_energy_eV": 5.41, "bare_electron_affinity_eV": 5.17}, "film": {"formula": "Sb2Te3", "space_group": "R-3m", "lattice_lengths_A": [4.282, 4.282, 31.137], "face": "(0001)", "cells_in_the_ending": 1, "outer_planes_before_relaxing": "Te, Sb at 1.7 Å", "on_the_relaxed_bare_face": "each element's outermost atom lies at a depth of 0.0 Å for Te and 1.7 Å for Sb", "note": "The lattice lengths are the unstrained crystal's, and the bare levels the strained film's.", "hse06_gap_eV": null, "r2scan_rvv10_gap_without_spin_orbit_coupling_eV": 0.32, "spin_orbit_coupling_included": true, "bare_ionisation_energy_eV": null, "bare_electron_affinity_eV": null}, "fit": "1 cell of Sb₂Te₃(0001) on 1 of Bi₂Te₂Se(0001), with [2-1-10] along [1-210], in 16.1 Å² and 30 atoms; the film is strained by +0.6% and +0.6% in the plane and −0.7% along its normal", "values": {"valence_offset_eV": null, "conduction_offset_eV": null, "work_of_separation_J_per_m2": 0.32, "shortest_distance_across_A": 3.92, "interface_dipole_eV": null, "alignment": null}, "standard_errors": {}, "definitions": {"valence_offset_eV": "The film's valence edge less the substrate's.", "conduction_offset_eV": "The film's conduction edge less the substrate's.", "work_of_separation_J_per_m2": "The energy to part the interface into two relaxed slabs, with the film still strained.", "shortest_distance_across_A": "The shortest distance between an atom of the substrate and one of the film.", "interface_dipole_eV": "How far joining raises the film's levels against the substrate's, from where a common vacuum level puts them."}, "search": ["the learned potential PET-MAD, with D3's dispersion, relaxed 32 placings, and has a work of separation of 0.32 J/m² for this one", "Bi₂Te₂Se ends, before relaxing and in one cell of its face, in Te, Bi at 1.8 Å", "Sb₂Te₃ ends, before relaxing and in one cell of its face, in Te, Sb at 1.7 Å"], "other_endings": [], "bonding": "shortest distance across 3.92 Å (Te–Te, the film's atom first); contacts within 1.17 times their covalent radii and 0.7 Å of both atoms' shortest: none", "structure": {"cell_A": [[4.306, 0.0, 0.0], [-2.153, 3.729, 0.0], [0.0, 0.0, 72.0]], "symbols": "Te Bi Se Bi Te Te Bi Se Bi Te Te Bi Se Bi Te Te Sb Te Sb Te Te Sb Te Sb Te Te Sb Te Sb Te", "substrate_atoms": 15, "positions_from_the_learned_potential_A": [[0.01, 0.0, 6.62], [2.16, 1.25, 8.37], [0.0, 2.49, 10.22], [4.31, 0.0, 12.06], [2.15, 1.24, 13.82], [0.0, 2.49, 16.92], [4.31, 0.0, 18.68], [2.15, 1.24, 20.53], [-0.0, 2.49, 22.37], [2.15, 3.73, 24.13], [2.15, 1.24, 27.24], [-0.0, 2.49, 29.0], [2.15, 3.73, 30.83], [2.14, 1.24, 32.68], [-0.01, 2.48, 34.43], [-0.03, 2.5, 65.38], [2.12, 1.26, 63.7], [4.27, 0.01, 61.74], [-0.03, 2.5, 59.78], [2.12, 1.25, 58.09], [4.27, 0.01, 55.08], [-0.03, 2.5, 53.39], [2.12, 1.25, 51.43], [4.27, 0.01, 49.47], [-0.03, 2.5, 47.78], [2.12, 1.25, 44.77], [4.27, 0.01, 43.08], [-0.03, 2.5, 41.12], [2.12, 1.25, 39.16], [4.28, 0.01, 37.48]], "relaxed_positions_A": [[0.01, 0.0, 6.62], [2.16, 1.25, 8.37], [0.0, 2.49, 10.22], [4.31, 0.0, 12.06], [2.15, 1.24, 13.82], [0.0, 2.49, 16.92], [4.31, 0.0, 18.68], [2.15, 1.24, 20.53], [0.0, 2.49, 22.37], [2.15, 3.73, 24.13], [2.15, 1.24, 27.24], [0.0, 2.49, 29.0], [2.15, 3.73, 30.83], [2.14, 1.24, 32.68], [-0.01, 2.48, 34.43], [-0.03, 2.5, 65.38], [2.12, 1.26, 63.7], [4.27, 0.01, 61.74], [-0.03, 2.5, 59.78], [2.12, 1.25, 58.09], [4.27, 0.01, 55.08], [-0.03, 2.5, 53.39], [2.12, 1.25, 51.43], [4.27, 0.01, 49.47], [-0.03, 2.5, 47.78], [2.12, 1.25, 44.77], [4.27, 0.01, 43.08], [-0.03, 2.5, 41.12], [2.12, 1.25, 39.16], [4.28, 0.01, 37.48]], "largest_force_eV_per_A": 0.064}, "notes_on_the_results": {"warnings": ["Spin–orbit coupling may close or invert Bi₂Te₂Se's gap, so its edges may be out by a few tenths of an eV.", "Over the whole zone, and with spin–orbit coupling, HSE06 leaves Sb₂Te₃ next to no gap, so it has no band edges to line up.", "The comparison with measurements had no search of the whole zone, and took every spin–orbit shift from r²SCAN, so it doesn't test how the edges of Bi₂Te₂Se are found here."], "why_null": "Values of hse06_gap_eV, bare_ionisation_energy_eV, bare_electron_affinity_eV, valence_offset_eV, conduction_offset_eV, alignment and interface_dipole_eV that aren't known to be sound are left out."}, "run_times": ["structure search with the learned potential PET-MAD and D3 (30 atoms): 82 s on 16 vCPUs (AMD EPYC).", "r²SCAN+rVV10 potentials and edges of a bulk crystal in our DFT code, 2 runs (5 atoms): 5 to 8 s each on 16 vCPUs (AMD EPYC).", "HSE06 band edges of a bulk crystal in our DFT code, 2 runs (5 atoms): 10 s each on 16 vCPUs (AMD EPYC).", "r²SCAN+rVV10 relaxation of a slab in our DFT code, 3 runs (15 to 30 atoms): 16 to 53 s each on 16 vCPUs (AMD EPYC, Intel Xeon).", "r²SCAN+rVV10 single point of a slab in our DFT code, 3 runs (15 to 30 atoms): 10 to 43 s each on 16 vCPUs (AMD EPYC).", "HSE06 band edges of Bi₂Te₂Se, at listed points and over the zone, in our DFT code (5 atoms): 17 s on 16 vCPUs (Intel Xeon).", "HSE06 band edges of Bi₂Te₂Se over the zone, without and with spin–orbit coupling, each started from r²SCAN, in our DFT code (5 atoms): 172 s on 16 vCPUs (Intel Xeon).", "HSE06 band edges of Sb₂Te₃, at listed points and over the zone, in our DFT code (5 atoms): 10 s on 16 vCPUs (AMD EPYC).", "HSE06 band edges of Sb₂Te₃ over the zone, without and with spin–orbit coupling, each started from r²SCAN, in our DFT code (5 atoms): 398 s on 16 vCPUs (Intel Xeon)."]}